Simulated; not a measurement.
{"series": "Selective deposition: each precursor on a layer of BuSH [butanethiol] on bare NiAl(110)", "what_changes": "the precursor", "about": "These values are gathered from the members' own records, and the series may have further members that aren't given here. A pair of members is compared in the methods that have both. The methods disagree on it if two put it in opposite orders, each by more than any stated margin, and it's otherwise too close to tell if one is within that margin. Signs are counted likewise. A percentage is null where the mean size is within the margin. Agreement between methods doesn't show that they're right.", "quantities": [{"quantity": "the whole precursor's adsorption energy on the full layer, in eV", "methods_and_checks": ["Plane-wave PAW DFT on slabs in the DFT code. Learned potentials proposed the structures, r²SCAN+rVV10 converged them, and any other method is a single point on those. Energies have no zero-point terms. Each member has the fastest of its searched reactions, by transition-state theory at 250 °C and 10 Pa, so the sort can change along the series. A product can fall back until its by-product leaves, or until a further step uses it up, which is assumed to take a second. An H atom that splits off an arriving molecule on a metal is assumed not to return. The layer is one packing in a small periodic cell, on an ideal slab, and a missing molecule repeats in every cell. A real layer has a range of gaps, and boundaries and dirt, and can spread aside to make room. A co-reactant can also change it, as by hydrolysing a silane's remaining ligands. So these numbers don't say whether a real film grows. No barrier in a layer has been checked against a measurement. Forty cases on layers were searched again, from another seed and with twice the effort. In r²SCAN+rVV10, 76 bound states moved by 0.06 eV on average (5% of the binding), and three were lower by 0.2 to 0.9 eV. 126 reactions' tops moved by 0.15 eV (13% of their mean distance from the gas's level): 12 were lower by 0.2 to 1.3 eV, and 14 higher by 0.2 to 1.0. So the fastest rate at 250 °C moved over a hundredfold on 17 of 75 faces. Both searches share their potentials and their rules for sites, and can miss the same path. These are calculated steps on ideal slabs, and no forecast of whether or where a film grows, even where the methods agree. A rule that we built on such steps called 22 of 50 published cases of selective deposition rightly (44%), where always saying “no selectivity” gets 25."], "members": [{"member": "HfCl₄ [hafnium tetrachloride]", "r²SCAN+rVV10": -0.33, "rev-vdW-DF2": -0.3, "optB88-vdW": -0.45}, {"member": "MoCl₅ [molybdenum pentachloride]", "note": "It's held by a transfer of charge, with no bond, and so this depends on its coverage.", "r²SCAN+rVV10": -1.27, "rev-vdW-DF2": -1.04, "optB88-vdW": -1.27}]}, {"quantity": "the energy of the fastest reaction's top on the full layer, from the reactants, in eV"}, {"quantity": "the whole precursor's adsorption energy on the layer with one molecule missing, in eV", "methods_and_checks": ["Plane-wave PAW DFT on slabs in the DFT code. Learned potentials proposed the structures, r²SCAN+rVV10 converged them, and any other method is a single point on those. Energies have no zero-point terms. Each member has the fastest of its searched reactions, by transition-state theory at 250 °C and 10 Pa, so the sort can change along the series. A product can fall back until its by-product leaves, or until a further step uses it up, which is assumed to take a second. An H atom that splits off an arriving molecule on a metal is assumed not to return. The layer is one packing in a small periodic cell, on an ideal slab, and a missing molecule repeats in every cell. A real layer has a range of gaps, and boundaries and dirt, and can spread aside to make room. A co-reactant can also change it, as by hydrolysing a silane's remaining ligands. So these numbers don't say whether a real film grows. No barrier in a layer has been checked against a measurement. Forty cases on layers were searched again, from another seed and with twice the effort. In r²SCAN+rVV10, 76 bound states moved by 0.06 eV on average (5% of the binding), and three were lower by 0.2 to 0.9 eV. 126 reactions' tops moved by 0.15 eV (13% of their mean distance from the gas's level): 12 were lower by 0.2 to 1.3 eV, and 14 higher by 0.2 to 1.0. So the fastest rate at 250 °C moved over a hundredfold on 17 of 75 faces. Both searches share their potentials and their rules for sites, and can miss the same path. These are calculated steps on ideal slabs, and no forecast of whether or where a film grows, even where the methods agree. A rule that we built on such steps called 22 of 50 published cases of selective deposition rightly (44%), where always saying “no selectivity” gets 25."], "members": [{"member": "HfCl₄ [hafnium tetrachloride]", "r²SCAN+rVV10": -0.38, "rev-vdW-DF2": -0.35, "optB88-vdW": -0.54}, {"member": "MoCl₅ [molybdenum pentachloride]", "note": "It's held by a transfer of charge, with no bond, and so this depends on its coverage.", "r²SCAN+rVV10": -1.68, "rev-vdW-DF2": -1.32, "optB88-vdW": -1.61}]}, {"quantity": "the energy of the fastest reaction's top on the layer with one molecule missing, from the reactants, in eV"}]}